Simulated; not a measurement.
{"series": "Adsorption of the chlorosilanes on Ge(100)-(2×1), with one H on each dimer atom, beyond DFT", "what_changes": "the number of Cl", "about": "These values are gathered from the members' own records, and the series may have further members that aren't given here. A pair of members is compared in the methods that have both. The methods disagree on it if two put it in opposite orders, each by more than any stated margin, and it's otherwise too close to tell if one is within that margin. Signs are counted likewise. A percentage is null where the mean size is within the margin. Agreement between methods doesn't show that they're right.", "quantities": [{"quantity": "adsorption energy, in eV", "methods_and_checks": ["Plane-wave PAW DFT, with one adsorbate in a periodic slab's cell. A learned potential proposed the poses, r²SCAN+rVV10 relaxed the best, and the other functionals took its lowest structure, which they relaxed again on metals and left as it was elsewhere, so another form may be lower in them. Each value is for the lowest structure found in which the adsorbate stays whole, counted from the clean slab and the free adsorbate, and is negative for binding. A member that reacted in every start, or in effect in its lowest structure, is missing. Reactions weren't searched for and no barrier was calculated, so a member with no remark on a lower product may be only metastable too. Members can also differ in their cell, as each one's coverage shows, and unlike surfaces in their slab's thickness and in how fully they're ended. The methods beyond DFT are single points on r²SCAN+rVV10's structures. The RPA takes the whole slab and PBEsol's orbitals, and rSE adds renormalised single excitations. A CCSD(T)-corrected value is RPA+rSE's on the slab, or failing that r²SCAN+rVV10's, plus CCSD(T)'s difference from it on a capped cluster."], "members": [{"member": "SiH4", "note": "0.8 per nm²; no bond to the surface; in r²SCAN+rVV10 its class is unchecked against measurements; in RPA+rSE its class is unchecked against measurements", "RPA+rSE": -0.23, "RPA": -0.17, "r²SCAN+rVV10": -0.21, "rev-vdW-DF2": -0.2, "RPBE-D3": -0.19, "HSE06-D3": -0.32, "ωB97M-V": -0.28}, {"member": "SiCl4", "note": "0.8 per nm²; no bond to the surface; in r²SCAN+rVV10 its class is unchecked against measurements; in RPA+rSE its class is unchecked against measurements", "RPA+rSE": -0.37, "RPA": -0.3, "r²SCAN+rVV10": -0.34, "rev-vdW-DF2": -0.29, "RPBE-D3": -0.32, "HSE06-D3": -0.5, "ωB97M-V": -0.44}], "agreement": {"margin": 0.05, "all methods": {"on_each_member's_sign": {"agree": 2, "disagree": 0}, "on_each_pair's_order": {"agree": 1, "disagree": 0}}, "RPA against RPA+rSE": {"on_each_member's_sign": {"agree": 2, "disagree": 0}, "on_each_pair's_order": {"agree": 1, "disagree": 0}, "mean_difference": 0.065, "mean_absolute_difference_as_percent_of_the_mean_size": 21.7, "mean_absolute_difference_in_changes_between_members_as_percent_of_their_mean_size": 7.1}, "r²SCAN+rVV10 against RPA+rSE": {"on_each_member's_sign": {"agree": 2, "disagree": 0}, "on_each_pair's_order": {"agree": 1, "disagree": 0}, "mean_difference": 0.025, "mean_absolute_difference_as_percent_of_the_mean_size": 8.3, "mean_absolute_difference_in_changes_between_members_as_percent_of_their_mean_size": 7.1}, "rev-vdW-DF2 against RPA+rSE": {"on_each_member's_sign": {"agree": 2, "disagree": 0}, "on_each_pair's_order": {"agree": 1, "disagree": 0}, "mean_difference": 0.055, "mean_absolute_difference_as_percent_of_the_mean_size": 18.3, "mean_absolute_difference_in_changes_between_members_as_percent_of_their_mean_size": 35.7}, "RPBE-D3 against RPA+rSE": {"on_each_member's_sign": {"agree": 2, "disagree": 0}, "on_each_pair's_order": {"agree": 1, "disagree": 0}, "mean_difference": 0.045, "mean_absolute_difference_as_percent_of_the_mean_size": 15.0, "mean_absolute_difference_in_changes_between_members_as_percent_of_their_mean_size": 7.1}, "HSE06-D3 against RPA+rSE": {"on_each_member's_sign": {"agree": 2, "disagree": 0}, "on_each_pair's_order": {"agree": 1, "disagree": 0}, "mean_difference": -0.11, "mean_absolute_difference_as_percent_of_the_mean_size": 36.7, "mean_absolute_difference_in_changes_between_members_as_percent_of_their_mean_size": 28.6}, "ωB97M-V against RPA+rSE": {"on_each_member's_sign": {"agree": 2, "disagree": 0}, "on_each_pair's_order": {"agree": 1, "disagree": 0}, "mean_difference": -0.06, "mean_absolute_difference_as_percent_of_the_mean_size": 20.0, "mean_absolute_difference_in_changes_between_members_as_percent_of_their_mean_size": 14.3}}}]}